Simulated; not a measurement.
{"formula": "KTlH2Cl4", "space_group": "I422", "property": "orbital make-up of the electronic states", "method": {"name": "r²SCAN, with Löwdin's projections of the states", "program": "our DFT code", "known_error": "In our tests on 61 crystals, our DFT code and VASP agreed within 0.05 eV on a centre and 1 point on a share nine times in ten, but another choice of orbitals often changes a share by 10 to 60% of itself, and typically moves a centre by 0.1 eV, or by 0.3 for an early metal's d and 0.7 for a metal's p."}, "notes": ["Our DFT code projects the states on free atoms' orbitals, made orthogonal by Löwdin's method, and our own script averages over energy, so counts and shares are approximate.", "A shell's centre is the mean energy of the middle 80% of its filled states, over all its element's atoms, and its marks are the means around their 10% and 90% points. Its count includes its share of the bonds, so a formally empty shell has one too.", "Energies are from the valence-band top, and states are counted down to −12 eV, or −17 for K 3p, Tl 6s, Tl 6p and Cl 3p. A shell may have gaps between its marks, so its centre is a mean and needn't be a level. Weight in a distant band can pull a mark far out, and the centre too.", "The shares of the highest filled and the lowest empty state are means over any states that are degenerate with them. Those within 0.3 eV can differ, since a flatter band nearby can outweigh that state.", "The rest of the states lies in shells that aren't named, such as most elements' outer s, or in no orbital, as between the atoms. Most metals' empty p shells aren't projected on, so their neighbours' counts and shares take in part of that weight.", "These states are calculated without spin–orbit coupling, which would split Tl 6p.", "The remaining notes are on the crystal's structure and ground state.", "Without spin–orbit coupling, the gap in r²SCAN of a halide of Tl or Pb is typically about 10% too narrow.", "With spin–orbit coupling a gap in r²SCAN is usually too narrow, so it needn't be nearer the real one than the gap without."], "values": {"filled_shells": {"K 3p": {"electrons_per_atom": 6.0, "centre_eV": -12.17, "lower_mark_eV": -12.2, "upper_mark_eV": -12.1}, "Tl 6s": {"electrons_per_atom": 2.0, "centre_eV": -3.0, "lower_mark_eV": -4.6, "upper_mark_eV": -0.5}, "Tl 6p": {"electrons_per_atom": 0.7, "centre_eV": null, "lower_mark_eV": null, "upper_mark_eV": -1.5}, "H 1s": {"electrons_per_atom": 0.5, "centre_eV": -5.51, "lower_mark_eV": -5.6, "upper_mark_eV": -5.2}, "Cl 3p": {"electrons_per_atom": 5.5, "centre_eV": -1.96, "lower_mark_eV": -4.8, "upper_mark_eV": -1.1}}, "shares_within_0.3_eV_of_the_valence_band_top_percent": {"Cl 3p": 59, "Tl 6s": 39, "Tl 6p": 1, "the rest": 1}, "shares_within_0.3_eV_of_the_conduction_band_bottom_percent": {"Tl 6p": 83, "H 1s": 3, "Cl 3p": 3, "the rest": 12}, "shares_of_the_highest_filled_state_percent": {"Cl 3p": 58, "Tl 6s": 41, "the rest": 1}, "shares_of_the_lowest_empty_state_percent": {"Tl 6p": 85, "H 1s": 4, "the rest": 11}}, "structure": {"cell": {"a": 6.995, "c": 7.899}, "sites": [["K", "2a", 0, 0, 0], ["Tl", "2b", 0, 0, 0.5], ["H", "4d", 0, 0.5, 0.25], ["Cl", "8j", 0.3427, 0.8427, 0.25]], "relaxed_in": "r²SCAN", "starting_structure": "a guess, made by putting other elements into another crystal's structure, and relaxing or resizing it with learned potentials"}, "ground_state": {"method": "r²SCAN", "program": "our DFT code", "energy_above_hull_meV_per_atom": 1, "magnetic_order": "none"}, "notes_on_the_results": {"notes": ["Part of Tl 6p lies far down, among the s bands, which pull its lower mark down to −14.7 eV, and can pull its centre too, which comes out at −4.59 eV, so neither is given as a value.", "The highest energy at which K 3p holds most of the states is −12.10 eV, and the next band begins 2.40 eV above that."]}, "run_times": {"this_property": ["Our DFT code, r²SCAN single point with density of states (8 atoms, 5×5×5 k-mesh, 11×11×11 k-mesh for the density of states): 12 s on 16 vCPUs (Intel Xeon)."]}}